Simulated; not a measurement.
{"formula": "Sc3Mn2Si3", "space_group": "Cmcm", "property": "altermagnetism and spin splitting", "method": {"name": "r²SCAN", "program": "dft", "known_error": "Its classing of a given order agreed with a second analysis for all 137 antiferromagnets in our tests, so it is as sure as the calculated order and structure."}, "notes": ["These values belong to the calculated collinear order, which may well not be the real one, and another order would have others.", "In the calculated order, spins are opposed in all of the Mn–Mn pairs at 3.06 Å and in none at 3.97 Å. The real crystal's pattern can be another.", "The remaining notes are on the crystal's structure and ground state.", "r²SCAN can give a metal moments that are too large, or that the real one lacks, and can choose the wrong order."], "structure": {"cell": {"a": 3.969, "b": 10.389, "c": 13.135}, "sites": [["Sc", "4c", 0, 0.1443, 0.25], ["Sc", "8f", 0, 0.4302, 0.1149], ["Mn", "8f", 0, 0.2801, 0.5855], ["Si", "4c", 0, 0.844, 0.25], ["Si", "8f", 0, 0.1046, 0.0407]], "relaxed_in": "r²SCAN", "starting_structure": "a guess, made by putting other elements into another crystal's structure, and relaxing or resizing it with learned potentials"}, "values": {"is_altermagnet": false, "largest_spin_moment_within_a_sphere_μB": 3.13, "best_other_order_less_best_altermagnet_meV_per_magnetic_atom": -93}, "ground_state": {"method": "r²SCAN", "program": "dft", "energy_above_hull_meV_per_atom": 2, "magnetic_order": "antiferromagnetic"}, "notes_on_the_results": {"notes": ["It isn't an altermagnet, since an inversion takes one spin's atoms to the other's, which makes the two spins' bands the same at every k-point. Of the orders that were searched, the best altermagnet lies 93 meV per Mn higher. That compares the best order of each sort on the structure and k-points of the search's rougher runs, and so leaves out what each gains by relaxing."]}}